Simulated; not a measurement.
{"series": "Adsorption of TiCl4 on bare oxides, beyond DFT", "what_changes": "the oxide", "about": "These values are gathered from the members' own records, and the series may have further members that aren't given here. A pair of members is compared in the methods that have both. The methods disagree on it if two put it in opposite orders, each by more than any stated margin, and it's otherwise too close to tell if one is within that margin. Signs are counted likewise. A percentage is null where the mean size is within the margin. Agreement between methods doesn't show that they're right.", "quantities": [{"quantity": "adsorption energy, in eV", "methods_and_checks": ["Plane-wave PAW DFT, with one adsorbate in a periodic slab's cell. A learned potential proposed the poses, r²SCAN+rVV10 relaxed the best, and the other functionals took its lowest structure, which they relaxed again on metals and left as it was elsewhere, so another form may be lower in them. Each value is for the lowest structure found in which the adsorbate stays whole, counted from the clean slab and the free adsorbate, and is negative for binding. A member that reacted in every start, or in effect in its lowest structure, is missing. Reactions weren't searched for and no barrier was calculated, so a member with no remark on a lower product may be only metastable too. Members can also differ in their cell, as each one's coverage shows, and unlike surfaces in their slab's thickness and in how fully they're ended. The methods beyond DFT are single points on r²SCAN+rVV10's structures. The RPA takes the whole slab and PBEsol's orbitals, and rSE adds renormalised single excitations. A CCSD(T)-corrected value is RPA+rSE's on the slab, or failing that r²SCAN+rVV10's, plus CCSD(T)'s difference from it on a capped cluster."], "members": [{"member": "bare MgO(100)", "note": "0.7 per nm²; Ti bonded to the surface's O at 1.77 Å, with 1 Mg–O bond of the slab opened; in r²SCAN+rVV10 its class is unchecked against measurements; in RPA+rSE its class is unchecked against measurements", "RPA+rSE": -2.26, "RPA": -1.95, "r²SCAN+rVV10": -2.31, "rev-vdW-DF2": -1.89, "RPBE-D3": -2.06, "HSE06-D3": -2.85, "ωB97M-V": -2.41}, {"member": "bare α-Al₂O₃(0001)", "note": "0.7 per nm²; Ti bonded to the surface's O at 1.96 Å, with 2 Ti–Cl bonds much stretched; in r²SCAN+rVV10 its class is unchecked against measurements; its own record has a doubt; in RPA+rSE its class is unchecked against measurements", "RPA+rSE": -3.74, "RPA": -3.08, "r²SCAN+rVV10": -3.48, "rev-vdW-DF2": -3.15, "RPBE-D3": -3.04, "HSE06-D3": -3.72, "ωB97M-V": -3.47}, {"member": "bare anatase TiO₂(101)", "note": "0.9 per nm²; Ti bonded to the surface's O at 1.90 Å; in r²SCAN+rVV10 its class is unchecked against measurements; in RPA+rSE its class is unchecked against measurements", "RPA+rSE": -2.5, "RPA": -1.41, "r²SCAN+rVV10": -1.78, "rev-vdW-DF2": -1.3, "RPBE-D3": -0.84, "HSE06-D3": -2.06, "ωB97M-V": -1.74}, {"member": "bare Cu₂O(111)", "note": "0.8 per nm²; Ti bonded to the surface's O at 1.90 Å; counted from a metastable form of the clean slab; in r²SCAN+rVV10 its class is unchecked against measurements; its own record has a doubt; in RPA+rSE its class is unchecked against measurements; a value beyond DFT has a doubt", "RPA+rSE": -5.82, "RPA": -2.95, "r²SCAN+rVV10": -3.08, "rev-vdW-DF2": -2.71, "RPBE-D3": -2.66, "HSE06-D3": -3.47, "ωB97M-V": -3.16}, {"member": "bare wurtzite ZnO(10-10)", "note": "0.7 per nm²; Ti bonded to the surface's O at 1.87 Å; the search also met a lower product of a reaction, at -3.44 eV in r²SCAN+rVV10; in r²SCAN+rVV10 its class is unchecked against measurements; in RPA+rSE its class is unchecked against measurements", "RPA+rSE": -3.63, "RPA": -2.9, "r²SCAN+rVV10": -3.33, "rev-vdW-DF2": -2.79, "RPBE-D3": -2.83, "HSE06-D3": -3.5, "ωB97M-V": -3.4}, {"member": "bare β-Ga₂O₃(010)", "note": "0.7 per nm²; Ti bonded to the surface's O at 1.93 Å, with 2 Ti–Cl bonds much stretched, with 1 Ga–O bond of the slab opened; counted from a metastable form of the clean slab; in r²SCAN+rVV10 its class is unchecked against measurements; its own record has a doubt; in RPA+rSE its class is unchecked against measurements", "RPA+rSE": -3.5, "RPA": -3.07, "r²SCAN+rVV10": -3.4, "rev-vdW-DF2": -2.91, "RPBE-D3": -2.73, "HSE06-D3": -3.58, "ωB97M-V": -3.47}, {"member": "bare bixbyite Y₂O₃(111)", "note": "0.5 per nm²; Ti bonded to the surface's O at 1.73 Å; the search also met a lower product of a reaction, at -3.84 eV in r²SCAN+rVV10; in r²SCAN+rVV10 its class is unchecked against measurements; in RPA+rSE its class is unchecked against measurements", "RPA+rSE": -3.6, "RPA": -3.46, "r²SCAN+rVV10": -3.7, "rev-vdW-DF2": -3.26, "RPBE-D3": -3.16, "HSE06-D3": -4.02, "ωB97M-V": -3.87}, {"member": "bare monoclinic ZrO₂(-111)", "note": "0.8 per nm²; Ti bonded to the surface's O at 1.74 Å; in r²SCAN+rVV10 its class is unchecked against measurements; in RPA+rSE its class is unchecked against measurements", "RPA+rSE": -3.03, "RPA": -2.83, "r²SCAN+rVV10": -3.05, "rev-vdW-DF2": -2.56, "RPBE-D3": -2.27, "HSE06-D3": -3.39, "ωB97M-V": -3.29}, {"member": "bare bixbyite In₂O₃(111)", "note": "0.6 per nm²; Ti bonded to the surface's O at 1.75 Å, with 1 Ti–Cl bond much stretched, with 1 In–O bond of the slab opened; the search also met a lower product of a reaction, at -3.20 eV in r²SCAN+rVV10; in r²SCAN+rVV10 its class is unchecked against measurements; its own record has a doubt; in RPA+rSE its class is unchecked against measurements", "RPA+rSE": -2.28, "RPA": -2.24, "r²SCAN+rVV10": -2.5, "rev-vdW-DF2": -1.95, "RPBE-D3": -1.86, "HSE06-D3": -2.76, "ωB97M-V": -2.69}, {"member": "bare rutile SnO₂(110)", "note": "0.8 per nm²; Ti bonded to the surface's O at 2.04 Å, with 2 Ti–Cl bonds much stretched; the search also met a lower product of a reaction, at -3.74 eV in r²SCAN+rVV10; in r²SCAN+rVV10 its class is unchecked against measurements; its own record has a doubt; in RPA+rSE its class is unchecked against measurements", "RPA+rSE": -2.24, "RPA": -1.82, "r²SCAN+rVV10": -2.12, "rev-vdW-DF2": -1.63, "RPBE-D3": -1.44, "HSE06-D3": -2.27, "ωB97M-V": -2.23}, {"member": "bare hexagonal La₂O₃(0001)", "note": "0.8 per nm²; Ti bonded to the surface's O at 1.73 Å; in r²SCAN+rVV10 its class is unchecked against measurements; in RPA+rSE its class is unchecked against measurements", "RPA+rSE": -2.53, "RPA": -2.63, "r²SCAN+rVV10": -2.82, "rev-vdW-DF2": -2.34, "RPBE-D3": -2.09, "HSE06-D3": -3.36, "ωB97M-V": -2.93}, {"member": "bare monoclinic HfO₂(-111)", "note": "0.8 per nm²; Ti bonded to the surface's O at 1.75 Å; in r²SCAN+rVV10 its class is unchecked against measurements; in RPA+rSE its class is unchecked against measurements", "RPA+rSE": -3.11, "RPA": -2.87, "r²SCAN+rVV10": -3.1, "rev-vdW-DF2": -2.56, "RPBE-D3": -2.26, "HSE06-D3": -3.38, "ωB97M-V": -3.31}], "agreement": {"margin": 0.05, "all methods": {"on_each_member's_sign": {"agree": 12, "disagree": 0}, "on_each_pair's_order": {"agree": 44, "disagree": 12, "too_close_to_tell": 10}}, "RPA against RPA+rSE": {"on_each_member's_sign": {"agree": 12, "disagree": 0}, "on_each_pair's_order": {"agree": 49, "disagree": 8, "too_close_to_tell": 9}, "mean_difference": 0.586, "mean_absolute_difference_as_percent_of_the_mean_size": 18.9, "mean_absolute_difference_in_changes_between_members_as_percent_of_their_mean_size": 69.7}, "r²SCAN+rVV10 against RPA+rSE": {"on_each_member's_sign": {"agree": 12, "disagree": 0}, "on_each_pair's_order": {"agree": 49, "disagree": 9, "too_close_to_tell": 8}, "mean_difference": 0.297, "mean_absolute_difference_as_percent_of_the_mean_size": 12.9, "mean_absolute_difference_in_changes_between_members_as_percent_of_their_mean_size": 66.0}, "rev-vdW-DF2 against RPA+rSE": {"on_each_member's_sign": {"agree": 12, "disagree": 0}, "on_each_pair's_order": {"agree": 51, "disagree": 9, "too_close_to_tell": 6}, "mean_difference": 0.766, "mean_absolute_difference_as_percent_of_the_mean_size": 24.0, "mean_absolute_difference_in_changes_between_members_as_percent_of_their_mean_size": 63.8}, "RPBE-D3 against RPA+rSE": {"on_each_member's_sign": {"agree": 12, "disagree": 0}, "on_each_pair's_order": {"agree": 51, "disagree": 8, "too_close_to_tell": 7}, "mean_difference": 0.917, "mean_absolute_difference_as_percent_of_the_mean_size": 28.8, "mean_absolute_difference_in_changes_between_members_as_percent_of_their_mean_size": 68.9}, "HSE06-D3 against RPA+rSE": {"on_each_member's_sign": {"agree": 12, "disagree": 0}, "on_each_pair's_order": {"agree": 49, "disagree": 8, "too_close_to_tell": 9}, "mean_difference": -0.01, "mean_absolute_difference_as_percent_of_the_mean_size": 15.7, "mean_absolute_difference_in_changes_between_members_as_percent_of_their_mean_size": 73.5}, "ωB97M-V against RPA+rSE": {"on_each_member's_sign": {"agree": 12, "disagree": 0}, "on_each_pair's_order": {"agree": 48, "disagree": 11, "too_close_to_tell": 7}, "mean_difference": 0.189, "mean_absolute_difference_as_percent_of_the_mean_size": 14.8, "mean_absolute_difference_in_changes_between_members_as_percent_of_their_mean_size": 72.6}}}]}